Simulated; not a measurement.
{"formula": "Ca3Pt7Ga2", "space_group": "R-3m", "property": "orbital make-up of the electronic states", "method": {"name": "r²SCAN, with Löwdin's projections of the states", "program": "our DFT code", "known_error": "In our tests on 61 crystals, our DFT code and VASP agreed within 0.05 eV on a centre and 1 point on a share nine times in ten, but another choice of orbitals often changes a share by 10 to 60% of itself, and typically moves a centre by 0.1 eV, or by 0.3 for an early metal's d and 0.7 for a metal's p."}, "notes": ["Our DFT code projects the states on free atoms' orbitals, made orthogonal by Löwdin's method, and our own script averages over energy, so counts and shares are approximate.", "A shell's centre is the mean energy of the middle 80% of its filled states, over all its element's atoms, and its marks are the means around their 10% and 90% points. Its count includes its share of the bonds, so a formally empty shell has one too.", "Energies are from the Fermi level, and states are counted down to −12 eV, or −17 for Ga 4s and Ga 4p. A shell may have gaps between its marks, so its centre is a mean and needn't be a level. Weight in a distant band can pull a mark far out, and the centre too.", "Densities of states are of both spins, and are converged to about 5%, except beside narrow peaks and in dips. Those at the Fermi level are averaged over about 0.1 eV, so beside a steep edge they take in its tail.", "The rest of the states lies in shells that aren't named, such as most elements' outer s, or in no orbital, as between the atoms. Most metals' empty p shells aren't projected on, so their neighbours' counts and shares take in part of that weight.", "The empty d shell of Ca is projected on for the shares, and not for the counts.", "The d shell of Ca is wide enough to take in part of the neighbours' states, so its weight at the Fermi level can be too high.", "These states are calculated without spin–orbit coupling, which would split Pt 5d."], "values": {"filled_shells": {"Pt 5d": {"electrons_per_atom": 9.1, "centre_eV": -3.37, "lower_mark_eV": -5.4, "upper_mark_eV": -1.4}, "Ga 4s": {"electrons_per_atom": 1.3, "centre_eV": -7.32, "lower_mark_eV": -9.9, "upper_mark_eV": -1.5}, "Ga 4p": {"electrons_per_atom": 2.3, "centre_eV": -4.3, "lower_mark_eV": -7.6, "upper_mark_eV": -0.6}}, "states_at_the_fermi_level_per_eV_per_atom": 0.35, "mean_states_per_eV_per_atom_in_ranges_from_the_fermi_level": {"−1.5 to 0 eV": 0.49, "−0.3 to 0 eV": 0.46, "0 to 0.3 eV": 0.33, "0 to 1.5 eV": 0.37}, "shares_at_the_fermi_level_percent": {"Pt 5d": 43, "Ga 4p": 19, "Ca 3d": 14, "Ga 4s": 2, "the rest": 23}, "states_at_the_fermi_level_per_eV_per_atom_of_its_element": {"Ca 3d": 0.2, "Pt 5d": 0.25, "Ga 4s": 0.041, "Ga 4p": 0.39}}, "structure": {"cell": {"a": 5.529, "c": 24.885}, "sites": [["Ca", "3a", 0, 0, 0], ["Ca", "6c", 0, 0, 0.1405], ["Pt", "3b", 0, 0, 0.5], ["Pt", "18h", 0.1658, 0.8342, 0.2547], ["Ga", "6c", 0, 0, 0.3336]], "relaxed_in": "r²SCAN", "starting_structure": "a guess, made by putting other elements into another crystal's structure, and relaxing or resizing it with learned potentials"}, "ground_state": {"method": "r²SCAN", "program": "our DFT code", "energy_above_hull_meV_per_atom": 9, "magnetic_order": "none"}, "notes_on_the_results": {"notes": ["Within 1.5 eV of the Fermi level the density of states, per eV and atom and averaged over about 0.1 eV, is highest (0.76) at the lower end of that range. Within 1.5 eV of the Fermi level it is lowest (0.28) at −1.10 eV."]}, "run_times": {"this_property": ["Our DFT code, r²SCAN single point with density of states, 2 runs (12 atoms, 8×8×8 k-mesh, 14×14×14 k-mesh for the density of states): 34 to 39 s each on 16 vCPUs (AMD EPYC).", "Of these, the runs added for the analysis of the shells (methods run: r²SCAN) used 9.1 vCPU-minutes.", "Of these, the runs added for the analysis of the Fermi level (methods run: r²SCAN) used 10 vCPU-minutes.", "A calculation may also rest on runs that weren't added for it."]}}